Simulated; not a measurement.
{"formula": "Ti3SnO7", "space_group": "P2_1/m", "property": "phonon spectrum", "method": {"name": "harmonic phonons by finite displacements in r²SCAN", "program": "Our DFT code for the forces and phonopy 4.13 for the interpolation, with our own scripts for the force constants and sums", "known_error": "In our tests of r²SCAN, 11 of 136 crystals with a measured structure had an imaginary mode, and in 7 crystals whose lowest mode was at 20i to 73i cm⁻¹, VASP's lay within 9 cm⁻¹ of it."}, "notes": ["The force constants are from frozen waves at 12 distinct wavevectors, on a superlattice that is at least 13 Å across.", "The LO–TO splitting is from Born charges and ε∞ found by perturbation theory in our DFT code with r²SCAN.", "The optical frequencies at Γ are without the shift of the longitudinal modes.", "The zone's boundary is listed only where a wave doubles the cell.", "The dispersion's lines are in the reciprocal axes of the conventional cell, and run from Γ up to the wave that doubles the primitive cell. A point with * is interpolated, which is least sure for the lowest branches, and can make a real mode imaginary. At ζ = 0 the longitudinal modes have their shift for that direction.", "A negative frequency is an imaginary one.", "Wavevectors q are in the reciprocal axes of the conventional cell.", "The values leave out spin–orbit coupling.", "The remaining notes are on the crystal's structure and ground state.", "The gap in r²SCAN is typically 20 to 30% too narrow, by our tests."], "caution": "Some of these results are doubtful; see the notes after them.", "structure": {"cell": {"a": 6.561, "b": 3.779, "c": 10.748, "beta": 97.94}, "sites": [["Ti", "2e", 0.0485, 0.25, 0.3951], ["Ti", "2e", 0.1942, 0.25, 0.0649], ["Ti", "2e", 0.7497, 0.25, 0.156], ["Sn", "2e", 0.5007, 0.25, 0.6385], ["O", "2e", 0.0688, 0.25, 0.2169], ["O", "2e", 0.2397, 0.25, 0.8818], ["O", "2e", 0.3422, 0.25, 0.4505], ["O", "2e", 0.458, 0.25, 0.1235], ["O", "2e", 0.7484, 0.25, 0.3271], ["O", "2e", 0.8567, 0.25, 0.9806], ["O", "2e", 0.9684, 0.25, 0.5727]], "relaxed_in": "r²SCAN", "starting_structure": "a guess, made by putting other elements into another crystal's structure, and relaxing or resizing it with learned potentials"}, "values": {"has_imaginary_modes": true, "most_imaginary_frequency_cm-1": -79, "most_imaginary_at": "Γ", "highest_frequency_cm-1": 952, "optical_frequencies_at_gamma_cm-1": [-79, -62, 57, 70, 97, 99, 124, 130, 142, 147, 148, 149, 176, 180, 191, 195, 211, 212, 212, 236, 243, 252, 254, 263, 264, 277, 289, 289, 296, 301, 307, 311, 313, 324, 337, 341, 363, 382, 386, 392, 403, 415, 417, 419, 438, 442, 448, 459, 474, 484, 495, 512, 546, 572, 597, 605, 624, 630, 631, 673, 756, 832, 839], "highest_longitudinal_frequency_at_gamma_cm-1": 926, "frequencies_at_zone_boundary_cm-1": {"q = (0, 0, 1/2)": [-76, -63, 47, 56, 60, 63, 72, 73, 112, 113, 120, 138, 142, 151, 163, 166, 172, 193, 194, 202, 207, 212, 234, 243, 252, 257, 266, 274, 275, 298, 302, 303, 310, 313, 318, 332, 333, 342, 350, 360, 381, 396, 405, 407, 416, 418, 435, 438, 450, 458, 470, 478, 491, 516, 542, 572, 583, 597, 602, 631, 640, 643, 747, 762, 831, 865], "q = (0, 1/2, 1/2)": [-66, -66, 79, 79, 90, 90, 122, 122, 138, 138, 147, 147, 172, 172, 193, 193, 215, 215, 235, 235, 249, 249, 267, 267, 298, 298, 314, 314, 323, 323, 337, 337, 347, 347, 364, 364, 378, 378, 380, 380, 390, 390, 416, 416, 430, 430, 456, 456, 476, 476, 479, 479, 511, 511, 552, 552, 593, 593, 609, 609, 761, 761, 788, 788, 836, 836], "q = (0, 1/2, 0)": [-66, -66, 79, 79, 89, 89, 123, 123, 139, 139, 146, 146, 172, 172, 191, 191, 218, 218, 240, 240, 251, 251, 265, 265, 291, 291, 316, 316, 325, 325, 338, 338, 346, 346, 366, 366, 373, 373, 388, 388, 397, 397, 418, 418, 428, 428, 449, 449, 464, 464, 480, 480, 519, 519, 553, 553, 593, 593, 609, 609, 761, 761, 788, 788, 836, 836], "q = (1/2, 0, 0)": [-56, -46, 72, 78, 86, 87, 92, 111, 119, 134, 145, 148, 153, 171, 176, 187, 190, 199, 217, 219, 222, 232, 239, 240, 253, 254, 262, 266, 270, 285, 286, 287, 290, 293, 304, 318, 323, 324, 355, 377, 382, 399, 400, 408, 421, 425, 430, 435, 437, 452, 470, 480, 484, 490, 525, 578, 589, 597, 621, 628, 641, 676, 704, 715, 824, 952], "q = (1/2, 0, 1/2)": [-56, -46, 72, 75, 86, 99, 101, 105, 120, 133, 134, 143, 171, 171, 177, 185, 186, 203, 213, 217, 220, 222, 228, 242, 252, 254, 259, 266, 277, 280, 287, 293, 295, 296, 313, 313, 330, 344, 359, 363, 379, 395, 401, 411, 418, 423, 435, 438, 439, 451, 461, 476, 487, 500, 514, 578, 578, 597, 613, 628, 660, 682, 688, 725, 820, 951], "q = (1/2, 1/2, 1/2)": [22, 22, 54, 54, 104, 104, 136, 136, 152, 152, 154, 154, 174, 174, 188, 188, 207, 207, 229, 229, 244, 244, 253, 253, 279, 279, 304, 304, 336, 336, 354, 354, 363, 363, 364, 364, 376, 376, 385, 385, 393, 393, 421, 421, 437, 437, 453, 453, 476, 476, 484, 484, 490, 490, 550, 550, 596, 596, 600, 600, 746, 746, 791, 791, 864, 864], "q = (1/2, 1/2, 0)": [23, 23, 54, 54, 103, 103, 138, 138, 150, 150, 156, 156, 171, 171, 185, 185, 212, 212, 228, 228, 245, 245, 254, 254, 278, 278, 306, 306, 338, 338, 346, 346, 355, 355, 365, 365, 378, 378, 398, 398, 401, 401, 418, 418, 436, 436, 449, 449, 453, 453, 492, 492, 500, 500, 551, 551, 595, 595, 600, 600, 747, 747, 790, 790, 864, 864]}, "dispersion_cm-1": {"(ζ, 0, 0)": {"ζ = 0": [-79, -62, 0, 0, 0, 57, 89, 97, 99, 124, 130, 142, 147, 148, 168, 176, 180, 191, 195, 211, 212, 212, 243, 250, 252, 254, 264, 277, 289, 289, 295, 301, 302, 311, 313, 316, 324, 337, 362, 363, 382, 392, 403, 414, 417, 419, 438, 442, 448, 449, 474, 482, 495, 512, 546, 569, 572, 597, 621, 630, 631, 655, 701, 756, 832, 919], "ζ = 1/4*": [-64, -55, 47, 55, 66, 77, 93, 105, 113, 123, 136, 146, 150, 156, 167, 183, 185, 190, 192, 216, 221, 228, 234, 247, 257, 260, 268, 277, 284, 285, 288, 288, 296, 301, 308, 314, 327, 340, 355, 367, 382, 386, 401, 417, 422, 423, 434, 437, 441, 451, 472, 477, 492, 499, 532, 575, 593, 597, 609, 630, 645, 659, 698, 744, 822, 939], "ζ = 1/2": [-56, -46, 72, 78, 86, 87, 92, 111, 119, 134, 145, 148, 153, 171, 176, 187, 190, 199, 217, 219, 222, 232, 239, 240, 253, 254, 262, 266, 270, 285, 286, 287, 290, 293, 304, 318, 323, 324, 355, 377, 382, 399, 400, 408, 421, 425, 430, 435, 437, 452, 470, 480, 484, 490, 525, 578, 589, 597, 621, 628, 641, 676, 704, 715, 824, 952]}, "(0, ζ, 0)": {"ζ = 0": [-62, -17, 0, 0, 0, 57, 70, 97, 99, 124, 130, 147, 148, 149, 150, 180, 191, 195, 210, 211, 212, 212, 236, 243, 254, 261, 263, 277, 289, 289, 295, 296, 307, 311, 313, 324, 331, 337, 341, 363, 382, 386, 392, 409, 415, 417, 438, 442, 448, 459, 474, 484, 495, 512, 546, 572, 597, 605, 624, 630, 631, 673, 756, 764, 832, 839], "ζ = 1/4": [34, 54, 55, 63, 78, 108, 116, 124, 136, 138, 161, 169, 174, 175, 176, 188, 197, 204, 213, 224, 235, 238, 245, 255, 270, 282, 299, 301, 305, 310, 313, 324, 324, 332, 335, 339, 343, 353, 362, 379, 381, 394, 399, 420, 423, 433, 439, 442, 453, 453, 461, 487, 509, 517, 528, 555, 570, 593, 610, 611, 729, 752, 780, 783, 835, 843], "ζ = 1/2": [-66, -66, 79, 79, 89, 89, 123, 123, 139, 139, 146, 146, 172, 172, 191, 191, 218, 218, 240, 240, 251, 251, 265, 265, 291, 291, 316, 316, 325, 325, 338, 338, 346, 346, 366, 366, 373, 373, 388, 388, 397, 397, 418, 418, 428, 428, 449, 449, 464, 464, 480, 480, 519, 519, 553, 553, 593, 593, 609, 609, 761, 761, 788, 788, 836, 836]}, "(0, 0, ζ)": {"ζ = 0": [-79, -62, 0, 0, 0, 57, 73, 97, 99, 124, 130, 142, 147, 148, 149, 176, 180, 191, 195, 212, 212, 230, 240, 243, 252, 254, 263, 264, 277, 289, 296, 301, 306, 311, 313, 324, 337, 341, 363, 365, 384, 392, 403, 407, 417, 419, 438, 442, 448, 451, 474, 474, 495, 512, 546, 572, 572, 597, 621, 630, 631, 640, 755, 756, 832, 865], "ζ = 1/4*": [-78, -62, 29, 31, 52, 57, 73, 87, 98, 122, 123, 142, 146, 153, 154, 173, 178, 192, 197, 207, 211, 212, 235, 243, 252, 256, 265, 275, 276, 291, 301, 301, 308, 310, 316, 327, 336, 338, 359, 362, 383, 393, 404, 409, 417, 418, 437, 438, 448, 459, 467, 478, 493, 514, 544, 572, 577, 597, 611, 631, 638, 641, 750, 760, 832, 865], "ζ = 1/2": [-76, -63, 47, 56, 60, 63, 72, 73, 112, 113, 120, 138, 142, 151, 163, 166, 172, 193, 194, 202, 207, 212, 234, 243, 252, 257, 266, 274, 275, 298, 302, 303, 310, 313, 318, 332, 333, 342, 350, 360, 381, 396, 405, 407, 416, 418, 435, 438, 450, 458, 470, 478, 491, 516, 542, 572, 583, 597, 602, 631, 640, 643, 747, 762, 831, 865]}}, "density_of_states": {"bin_width_cm-1": 50, "percent_of_modes": [1, 5, 7, 9, 10, 8, 11, 9, 10, 7, 4, 4, 3, 1, 2, 3, 2, 1, 1, 0], "percent_imaginary": 2.0}, "mean_frequency_cm-1": null, "zero_point_energy_meV_per_atom": null, "vibrational_entropy_J_per_K_mol_atoms": null, "isochoric_heat_capacity_J_per_K_mol_atoms": null}, "ground_state": {"method": "r²SCAN", "program": "our DFT code", "energy_above_hull_meV_per_atom": 36, "magnetic_order": "none"}, "notes_on_the_results": {"notes": ["There are imaginary modes at 8 of the 12 wavevectors that were calculated. The lowest calculated mode is 79i cm⁻¹ at Γ. It has 59% of its kinetic energy on Sn and 34% on O, and moves the atoms mostly along b. O moves furthest. So the crystal would distort at 0 K, unless zero-point motion prevents it. Heat can make such a structure stable, which harmonic phonons can't show.", "The sums over the modes don't count as values, since they need every mode to be real. With every imaginary mode, which is 2.0% of all, taken as a real one of the same size, the sums over the zone give a mean frequency of 353 cm⁻¹, a zero-point energy of 65.6 meV per atom, and at 298 K an entropy of 20.2 and a heat capacity of 19.2 J/(K·mol of atoms). The lowest gap in the spectrum runs from 797 to 809 cm⁻¹."]}, "run_times": {"this_property": ["Our DFT code, r²SCAN single point (22 atoms, 96 k-points): 29 s on 4 vCPUs (Intel Xeon).", "Our DFT code, r²SCAN single point, 246 runs: from 10 s (22 atoms, 96 k-points) to 3.1 min (88 atoms, 24 k-points) on 16 vCPUs, summing to 3.8 h.", "Our DFT code, r²SCAN DFPT permittivity and Born charges with their ground state (22 atoms, 60 k-points, further k-points of its own for the field's response): 17 s on 16 vCPUs (AMD EPYC).", "phonopy, phonon spectrum and thermal properties from given force constants (22 atoms): 8 s on 4 vCPUs (AMD EPYC).", "phonopy, phonon density of states from given force constants (22 atoms): 3 s on 4 vCPUs (AMD EPYC).", "phonopy, phonon dispersion from given force constants (22 atoms): 2 s on 4 vCPUs (AMD EPYC).", "Together these used 61 vCPU-hours."]}}